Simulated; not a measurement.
{"property": "ideal shear strength", "host": "NbP", "host_structure": "NbAs-type", "load": "shear on (0 0 1) along [1 1 0]", "series": ["Ideal strengths of NbAs-type NbP", "The ideal strength of NbAs-type crystals in shear on (0 0 1) along [1 1 0]"], "definition": "The crystal's (0 0 1) planes, whose normal is z, are sheared evenly towards [1 1 0], which is x, with its atoms and the other five stresses relaxed. The ideal strength is the first peak of the true stress against the engineering strain, along a path that keeps the cell's periodicity and the symmetry that the load leaves. It is an upper bound for a crystal with no defects, and real ones usually fail far below it.", "method": "r²SCAN, PBEsol and RPBE each relaxed the crystal and followed its own path, in VASP 6.6.1 (a patched build), in a cell of 4 atoms with 3,087 k-points and Methfessel–Paxton smearing of 0.2 eV. All values are from plane waves to 600 eV and the PAW datasets Nb_sv_GW and P_h. Stresses were corrected for the basis's Pulay stress. An optimiser of ours relaxed whatever the load's symmetry leaves free, until what was left should change the stress by about 1% or 0.02 GPa, though a point, even the peak, can be some 6% high where the crystal is about to give way. The highest point was then nudged, within that symmetry, and relaxed again more tightly. A fall of under 2% or 0.12 GPa isn't counted as a peak. The peak is the highest calculated point, so its strain can be off by half a step, and its stress can be about 2% low. The runs had no spin, and at the highest stress a start from parallel moments found no lower state. r²SCAN's path was tested near its highest stress, and further back if it was unstable there. The test took the phonons by finite displacements (Phonopy), at the 4 wavevectors of a supercell of 16 atoms with 288 k-points, and long waves in every direction from the elastic constants under that stress. It misses instabilities at other wavevectors, and any that has healed by that strain. Wavevectors are in the conventional cell's reciprocal vectors. There is no spin–orbit coupling, zero-point motion or temperature.", "known_errors": "On the cases calculated so far, the main method missed its check against published measurements, most of them taken from abstracts or at second hand: a crystal's lowest limit in shear differed from the stress at an indenter's first pop-in by 38% (1.9 GPa) at the median of 22 crystals, and was the higher in 12, and the order was right in 83% of the pairs whose measurements differ by over 30%. In a sample of cases, a finer k-mesh with less smearing moved most peaks by under 1%, but several metals' by up to 7%. Where a curve pauses, the mesh can also decide whether that pause counts as the first peak, and so change the value severalfold. Single points in a second code, our DFT code, on the same structures gave most peak stresses within 2%, and all over 1 GPa within 6%. A metal's first slope is less certain than its peak. ", "peak_stress_GPa": {"r2SCAN": 17.3, "PBEsol": 17.1, "RPBE": 15.8}, "agreement": "The methods span 1.5 GPa, or 9% of their mean size.", "strain_at_the_peak_percent": {"r2SCAN": 21.0, "PBEsol": 21.0, "RPBE": 21.0}, "how_the_path_ends": {"r2SCAN, PBEsol and RPBE": "The stress passes through a smooth peak."}, "earlier_instability": "In r²SCAN no tested phonon or long wave is clearly unstable at a strain of 21.0%, where the stress is 100% of its highest.", "peak_stress_over_modulus_under_this_load_r2SCAN": 0.156, "unstrained_crystal": {"space_group": "I4_1md (109)", "conventional_cell_to_which_the_indices_refer": {"r2SCAN": {"a_ang": 3.34, "c_ang": 11.449}, "PBEsol": {"a_ang": 3.322, "c_ang": 11.289}, "RPBE": {"a_ang": 3.361, "c_ang": 11.487}}, "modulus_under_this_load_from_the_elastic_constants_r2SCAN_GPa": 111, "the_same_from_a_parabola_through_the_path's_first_three_points_r2SCAN_GPa": 111, "structure_r2SCAN": {"cell_ang": [[0.0, 2.362, 5.725], [0.0, -2.362, 5.725], [2.362, 0.0, -5.725]], "atoms_ang": ["Nb 0.000 0.000 -0.001", "Nb 1.181 1.181 2.862", "P 0.000 0.000 4.775", "P 1.181 -1.181 1.913"]}}, "path_r2SCAN": {"columns": ["strain_percent", "stress_GPa", "energy_meV_per_atom", "volume_change_percent", "strain_along_z_percent", "the_Nb–P_bond_that_stretches_most_ang"], "rows": ["0.0 | 0.0 | 0.0 | 0.0 | 0.0 | 2.54", "1.4 | 1.55 | 1.1 | 0.0 | 0.0 | 2.548", "3.5 | 3.88 | 6.8 | 0.0 | 0.1 | 2.563", "7.0 | 7.74 | 27.1 | 0.2 | 0.4 | 2.59", "10.5 | 11.3 | 60.5 | 0.4 | 1.0 | 2.62", "14.0 | 14.3 | 105.3 | 0.7 | 1.8 | 2.655", "17.5 | 16.3 | 158.9 | 1.0 | 2.9 | 2.694", "21.0 | 17.3 | 218.2 | 1.2 | 4.1 | 2.741", "24.5 | 17.1 | 279.1 | 1.5 | 5.5 | 2.79", "28.0 | 15.3 | 336.7 | 1.5 | 6.8 | 2.843"]}, "tests_of_stability_r2SCAN": {"columns": ["strain_percent", "lowest_phonon", "stiffness_of_the_softest_long_wave_GPa"], "rows": ["21.0 | 3.63 THz at Γ | 11.0"]}, "path_PBEsol_strain_percent_and_stress_GPa": "0.0 0.0; 1.4 1.59; 3.5 3.98; 7.0 7.9; 10.5 11.4; 14.0 14.3; 17.5 16.2; 21.0 17.1; 24.5 16.5", "path_RPBE_strain_percent_and_stress_GPa": "0.0 0.0; 1.4 1.46; 3.5 3.65; 7.0 7.24; 10.5 10.5; 14.0 13.1; 17.5 14.9; 21.0 15.8; 24.5 15.4", "at_the_highest_stress_r2SCAN": {"space_group": "Cc (9)", "stresses_xx_yy_zz_yz_xz_xy_GPa_tension_positive": [0.03, 0.02, 0.03, 0.0, 17.3, 0.0], "bonds_in_the_cell_with_their_lengths_unstrained_and_here_ang": ["2 Nb–P: 2.54 to 2.74", "2 Nb–P: 2.55 to 2.61", "2 Nb–P: 2.55 to 2.56", "2 Nb–P: 2.55 to 2.55", "2 Nb–P: 2.54 to 2.49", "2 Nb–P: 2.55 to 2.47"], "structure": {"cell_ang": [[1.202, 2.335, 5.958], [1.202, -2.335, 5.958], [1.122, 0.0, -5.958]], "atoms_ang": ["Nb -0.060 -0.121 0.019", "Nb 1.703 1.288 2.998", "P 1.063 -0.116 4.950", "P 1.624 -1.051 1.971"]}}, "run_times": ["r²SCAN relaxation of the crystal, in VASP (4 atoms): 1,287 s on 16 vCPUs (AMD EPYC).", "r²SCAN relaxations along the path, in VASP, 4 runs (4 atoms): 1,332 to 2,406 s each on 16 vCPUs (AMD EPYC, Intel Xeon).", "r²SCAN single point at the peak, and a trial of moments, in VASP (4 atoms): 1,606 s on 16 vCPUs (AMD EPYC).", "r²SCAN phonons and stiffness of the unstrained crystal, in VASP (32 atoms): 7,506 s on 32 vCPUs (Intel Xeon).", "r²SCAN phonons and stiffness of the strained crystal, in VASP (16 atoms): 9,007 s on 32 vCPUs (AMD EPYC).", "PBEsol relaxation of the crystal, in VASP (4 atoms): 212 s on 16 vCPUs (AMD EPYC).", "PBEsol relaxations along the path, in VASP, 2 runs (4 atoms): 727 to 1,303 s each on 16 vCPUs (AMD EPYC, Intel Xeon).", "RPBE relaxation of the crystal, in VASP (4 atoms): 180 s on 16 vCPUs (AMD EPYC).", "RPBE relaxations along the path, in VASP, 2 runs (4 atoms): 697 to 1,370 s each on 16 vCPUs (AMD EPYC, Intel Xeon)."]}